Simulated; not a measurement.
{"formula": "TaSeAt", "space_group": "F-43m", "property": "magnetic ground state among collinear orders", "method": {"name": "r²SCAN+rVV10", "program": "dft", "known_error": "On metals with no moment on V to Ni or in an f shell in our tests, it told rightly whether a magnet has a net moment or is an antiferromagnet in 4 of 7, gave moments to 7 of 18 that have no magnetic order, and made weak magnets' moments several times too large."}, "notes": ["The moments are spins alone, and a site's is that within a sphere whose radius is about 0.4 of its atom's shortest bond.", "The values with spin–orbit coupling rest on a further run, with no atom moved and the spins started along c. All the others leave it out.", "Nearly all the compounds of At from which the hull is built are copies of like elements' compounds, so a missing competing phase is likelier than usual.", "Spin–orbit coupling, left out unless a result names it, is strong in At. In our r²SCAN tests it raised four astatides' formation energies by 0.2 eV per At atom, lowered KAtF₄'s by as much, and narrowed the astatides' gaps by up to 0.9 eV.", "r²SCAN+rVV10 can give a metal moments that are too large, or that the real one lacks, and can choose the wrong order."], "caution": "Some of these results are doubtful; see the notes after them.", "values": {"magnetic_order": "antiferromagnetic", "kind_of_order_is_decided_in_this_method": false, "net_moment_μB_per_formula_unit": 0.0, "site_moments_μB": {"Ta": [0.27, -0.27]}, "with_spin_orbit": {"sizes_of_spin_moments_μB": {"Ta": 0.24}}, "without_it_on_the_same_k_points": {"sizes_of_spin_moments_μB": {"Ta": 0.27}}, "list_of_orders": [{"order": "the ground state's order (spins opposed in 2/3 of the Ta–Ta pairs at 4.79 Å)", "energy_meV_per_magnetic_atom": -3.9}, {"order": "parallel spins", "energy_meV_per_magnetic_atom": 0}, {"order": "no moments", "energy_meV_per_magnetic_atom": 22}]}, "structure": {"cell": {"a": 10.95}, "sites": [["Ta", "16e", 0.0952, 0.0952, 0.0952], ["Se", "16e", 0.8687, 0.8687, 0.8687], ["At", "16e", 0.3744, 0.3744, 0.3744]], "relaxed_in": "r²SCAN+rVV10", "starting_structure": "a guess, made by putting other elements into another crystal's structure, with its cell estimated from like compounds, by learned potentials and a fit to DFT's volumes"}, "ground_state": {"method": "r²SCAN+rVV10", "program": "dft", "energy_above_hull_meV_per_atom": 0}, "notes_on_the_results": {"notes": ["By their coarse meshes of k-points, the list's energies can be several meV off.", "The magnetic order is undecided, since the lowest states are too close to rank with confidence. One of them has a net moment of 0.5 μB per formula unit, and the values are for another. Spins are parallel out to 2.95 Å, and opposed in 2/3 of the Ta–Ta pairs at 4.80 Å and in 2/3 at 6.77 Å. The spins form (100) layers 2.1 to 3.4 Å apart, two up and two down.", "This is the lowest state found from seven collinear starts. The list's distances and energies, per Ta, are from rougher runs with fewer k-points, on the structure to which parallel spins first relaxed. With the two compared states relaxed and with the full k-points, this state lies 1.2 meV per Ta below parallel spins.", "Parallel spins gain 10.7 meV per Ta by a distortion that changes the crystal's symmetry, to which an opposed order led, and the comparison allows for that.", "In its magnetic order, a distortion strains the crystal by up to 0.5% and shifts atoms by up to 0.04 Å, which is averaged out in the structure that is given.", "Spin–orbit coupling takes the ground state's density of states at the Fermi level from 0.64 to 0.49 per eV per atom."]}}